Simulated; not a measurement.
{"subject": "Diffusion of B in place of Si, with one Si vacancy, along the (011) twin boundary of TiSi2 (C54)", "series": ["Vacancies, alone or with a guest, diffusing along the (011) twin boundary of TiSi2 (C54), in which the moving element changes", "Diffusion of B in place of Si, with one Si vacancy, along grain boundaries of TiSi2 (C54), in which the boundary changes"], "method": "Plane-wave PAW r²SCAN, at a cutoff of 360 eV, with no spin–orbit coupling, zero-point energy, tunnelling or entropy. The periodic cell has 192 sites and one defect, 11.2 Å from its images. Its size is fixed, as are the atoms at its second boundary, 12.0 Å away. The perfect crystal's cell has 96 sites, and meshes that are about as dense. A learned potential proposed the defect's forms and the hops between them, some of several atoms at once, within about 4.5 Å of the boundary. An optimiser of ours then relaxed on r²SCAN's forces the forms that might be lowest, and the forms and saddles of the lowest routes, aiming at 0.03 eV/Å, on 4 k-points and with a Gaussian smearing of 0.25 eV. Those runs had no spin. It passed by those of the host's hops that the potential, corrected by the case's DFT results, put about 0.3 eV or more under their route's top. Hops in which atoms pass from site to site in a ring round the cell, or that take an antisite about half its width from the rest of the defect, were left out. Each relaxed hop was traced from end to end, in steps that move no atom by more than about 1 Å, so a short one may have no points but its ends and its top. No frequencies were calculated. Each energy is a single point on 22 k-points, with a search for lower electronic states, extrapolated from a smearing of 0.15 eV. There the program solves a few k-points and interpolates to the rest, and the search's trials take a coarser mesh. The other methods are such single points on r²SCAN's deciding structures, on 22 k-points, scaled to their own volume of TiSi2: PBEsol (330 eV, lengths × 0.996) and RPBE (330 eV, lengths × 1.0114). Lengths, charges and moments are r²SCAN's. A route is a chain of hops that carries B on without end, at least partly along the named direction, and its migration barrier is its highest point over that defect's lowest form. A guest and its vacancy or extra atom travel together, within about half the cell's width, so routes on which they part are left out. Of the host's atoms only Si was sent from site to site, so forms and routes with antisites weren't sought, though any that turned up count. They could raise or lower the barrier. Each migration barrier counts from the lowest state in its own cell, so where the boundary binds the mover it can have a higher one than the crystal and still carry more.", "known_errors": "In random cases without a gap, a second search, twice as hard and on another potential, changed the easiest direction's value by 0.03 eV on average (2% of the mean value), and by over 0.1 eV in 4 of 32, and the other direction's by 0.02 eV on average (1% of the mean value), and by over 0.1 eV in 3 of 32. In tests, mostly of metals' grain boundaries, a new search in a cell of about twice the area changed the easiest direction's value by 0.15 eV on average (8% of the mean value), and by over 0.1 eV in 7 of 12, and the other direction's by 0.13 eV on average (6% of the mean value), and by over 0.1 eV in 3 of 11. One ordered boundary or interface at 0 K isn't a real one, which is more disordered and has many routes. ", "lab_check": "Too few measurements could be compared to pass or fail our migration barriers in conducting compounds. The mean error of r²SCAN was 1.56 eV for 3 loosely measured activation energies of guests in films of TiN (205% of their size, with all of ours too high). Such measurements disagree widely, and a film may have open gaps between its grains.", "clean_boundary": {"method": "r²SCAN", "crystal": "C54", "disorientation_deg": 88.03, "energy_J_m2": 0.273, "excess_volume_A": 0.12, "work_of_separation_J_m2": 3.71, "roomiest_hole_radius_A": 2.19, "roomiest_hole_radius_in_the_bulk_A": 1.74, "repeat_in_coincidence_cells": 1, "found_by": "A search of 1,394 trials on interatomic potentials, ranked by the learned PET-MAD, varied the grains' slide, the boundary's number of atoms and its repeat, at the crystal's composition. r²SCAN relaxed the lowest candidates, and this is the lowest of those that ended soundly, or the simplest that ties with it."}, "in_the_perfect_crystal": [{"defect": "B in place of Si, with one Si vacancy", "searched": {"PET-MAD": {"starts": 48, "forms": 48, "paths": 1160}, "r²SCAN": {"forms": 5, "paths": 4, "further_tops_looked_at": 50}}, "forms": [{"form": "A", "B": {"neighbours_A": {"Si": [2.06, 2.06]}, "next_atom_beyond_those_A": 2.42, "Voronoi_volume_A3": 14.7, "from_the_nearest_Si_site_A": 1.52, "Bader_charge_e": -1.66}, "emptiest_Si_site_before_it_was_emptied": {"neighbours_A": {"Si": [2.52, 2.52, 2.67, 2.79, 2.79, 3.19, 3.19, 3.19, 3.19], "Ti": [2.55, 2.55, 2.74, 2.74, 2.78]}, "next_atom_beyond_those_A": 4.18, "Voronoi_volume_A3": 13.9}, "nearest_atom_to_that_site_now_A": 1.52, "B_to_that_A": 1.52, "over_the_lowest_form_eV": {"r²SCAN": 0.0}}, {"form": "B", "B": {"neighbours_A": {"Si": [2.01, 2.04, 2.14]}, "next_atom_beyond_those_A": 2.41, "Voronoi_volume_A3": 12.6, "from_the_nearest_Si_site_A": 1.32, "Bader_charge_e": -1.88}, "emptiest_Si_site_before_it_was_emptied": {"neighbours_A": {"Si": [2.52, 2.52, 2.67, 2.79, 2.79, 3.19, 3.19, 3.19, 3.19], "Ti": [2.55, 2.55, 2.74, 2.74, 2.78]}, "next_atom_beyond_those_A": 4.18, "Voronoi_volume_A3": 13.9}, "nearest_atom_to_that_site_now_A": 2.51, "B_to_that_A": 3.75, "over_the_lowest_form_eV": {"r²SCAN": 0.11}}, {"form": "C", "B": {"neighbours_A": {"Si": [1.99, 2.02]}, "next_atom_beyond_those_A": 2.35, "Voronoi_volume_A3": 14.3, "from_the_nearest_Si_site_A": 1.22, "Bader_charge_e": -1.77}, "emptiest_Si_site_before_it_was_emptied": {"neighbours_A": {"Si": [2.52, 2.52, 2.67, 2.79, 2.79, 3.19, 3.19, 3.19, 3.19], "Ti": [2.55, 2.55, 2.74, 2.74, 2.78]}, "next_atom_beyond_those_A": 4.18, "Voronoi_volume_A3": 13.9}, "nearest_atom_to_that_site_now_A": 2.15, "B_to_that_A": 2.15, "over_the_lowest_form_eV": {"r²SCAN": 0.32}}], "main_hops": [{"hop": 1, "between_forms": ["B", "C"], "atoms_that_move_A": [["Si", 2.71], ["B", 2.24]], "B_at_the_top": {"neighbours_A": {"Si": [2.02, 2.03, 2.16]}, "next_atom_beyond_those_A": 2.38, "Voronoi_volume_A3": 12.5, "Bader_charge_e": -1.82}, "top_over_its_two_ends_eV": {"r²SCAN": [0.87, 0.65]}, "top_over_the_lowest_form_eV": {"r²SCAN": 0.97}}], "lowest_route_in_any_direction": {"hops_in_a_repeat": 6, "repeat_A": 4.75, "highest_hop": 1, "migration_barrier_eV": {"r²SCAN": 0.97, "PBEsol": 0.96, "RPBE": 0.87}}}], "at_the_boundary": [{"defect": "B in place of Si, with one Si vacancy", "searched": {"PET-MAD": {"starts": 102, "forms": 155, "paths": 969}, "r²SCAN": {"forms": 24, "paths": 20, "further_tops_looked_at": 34}}, "forms": [{"form": "A", "B": {"height_A": 1.03, "neighbours_A": {"Si": [2.05, 2.1]}, "next_atom_beyond_those_A": 2.44, "Voronoi_volume_A3": 12.3, "from_the_nearest_Si_site_A": 0.28, "Bader_charge_e": -1.44}, "emptiest_Si_site_before_it_was_emptied": {"height_A": 1.99, "neighbours_A": {"Si": [2.47, 2.57, 2.7, 2.71, 2.72, 3.2, 3.2, 3.25], "Ti": [2.57, 2.58, 2.75, 2.76, 2.77]}, "next_atom_beyond_those_A": 3.91, "Voronoi_volume_A3": 14.1}, "nearest_atom_to_that_site_now_A": 1.53, "B_to_that_A": 2.68, "host_atoms_well_off_their_sites": 1, "over_the_lowest_form_eV": {"r²SCAN": 0.0}}, {"form": "B", "B": {"height_A": 1.11, "neighbours_A": {"Si": [2.07, 2.22, 2.6], "Ti": [2.44, 2.53, 2.64]}, "next_atom_beyond_those_A": 2.72, "Voronoi_volume_A3": 12.8, "from_the_nearest_Si_site_A": 0.12, "Bader_charge_e": -1.19}, "emptiest_Si_site_before_it_was_emptied": {"height_A": 1.15, "neighbours_A": {"Si": [2.31, 2.47, 2.7, 2.71], "Ti": [2.48, 2.59, 2.66, 2.79, 2.84]}, "next_atom_beyond_those_A": 3.07, "Voronoi_volume_A3": 14.1}, "nearest_atom_to_that_site_now_A": 2.18, "B_to_that_A": 4.87, "over_the_lowest_form_eV": {"r²SCAN": 0.14}}, {"form": "C", "B": {"height_A": 1.1, "neighbours_A": {"Si": [2.07, 2.24, 2.62, 2.79], "Ti": [2.43, 2.53, 2.65, 2.75, 2.8]}, "next_atom_beyond_those_A": 3.11, "Voronoi_volume_A3": 12.8, "from_the_nearest_Si_site_A": 0.1, "Bader_charge_e": -1.17}, "emptiest_Si_site_before_it_was_emptied": {"height_A": 1.15, "neighbours_A": {"Si": [2.31, 2.47, 2.7, 2.71], "Ti": [2.48, 2.59, 2.66, 2.79, 2.84]}, "next_atom_beyond_those_A": 3.07, "Voronoi_volume_A3": 14.1}, "nearest_atom_to_that_site_now_A": 2.2, "B_to_that_A": 5.34, "over_the_lowest_form_eV": {"r²SCAN": 0.15}}, {"form": "D", "B": {"height_A": 1.03, "neighbours_A": {"Si": [2.13, 2.22], "Ti": [2.41, 2.46, 2.48, 2.67]}, "next_atom_beyond_those_A": 3.05, "Voronoi_volume_A3": 14.9, "from_the_nearest_Si_site_A": 1.26, "Bader_charge_e": -1.19}, "emptiest_Si_site_before_it_was_emptied": {"height_A": 1.99, "neighbours_A": {"Si": [2.47, 2.57, 2.7, 2.71, 2.72, 3.2, 3.2, 3.25], "Ti": [2.57, 2.58, 2.75, 2.76, 2.77]}, "next_atom_beyond_those_A": 3.91, "Voronoi_volume_A3": 14.1}, "nearest_atom_to_that_site_now_A": 1.72, "B_to_that_A": 1.72, "over_the_lowest_form_eV": {"r²SCAN": 0.48}}, {"form": "E", "B": {"height_A": 1.09, "neighbours_A": {"Si": [2.06, 2.24, 2.66, 2.75], "Ti": [2.42, 2.56, 2.68, 2.68, 2.77]}, "next_atom_beyond_those_A": 3.12, "Voronoi_volume_A3": 12.8, "from_the_nearest_Si_site_A": 0.09, "Bader_charge_e": -1.19}, "emptiest_Si_site_before_it_was_emptied": {"height_A": 1.99, "neighbours_A": {"Si": [2.47, 2.57, 2.7, 2.71, 2.72, 3.2, 3.2, 3.25], "Ti": [2.57, 2.58, 2.75, 2.76, 2.77]}, "next_atom_beyond_those_A": 3.91, "Voronoi_volume_A3": 14.1}, "nearest_atom_to_that_site_now_A": 2.43, "B_to_that_A": 5.14, "over_the_lowest_form_eV": {"r²SCAN": 0.49}}, {"form": "F", "B": {"height_A": 1.94, "neighbours_A": {"Si": [2.22, 2.41, 2.42, 2.62, 2.72], "Ti": [2.46, 2.54, 2.67, 2.77, 2.84]}, "next_atom_beyond_those_A": 3.2, "Voronoi_volume_A3": 12.6, "from_the_nearest_Si_site_A": 0.07, "Bader_charge_e": -0.95}, "emptiest_Si_site_before_it_was_emptied": {"height_A": 1.15, "neighbours_A": {"Si": [2.31, 2.47, 2.7, 2.71], "Ti": [2.48, 2.59, 2.66, 2.79, 2.84]}, "next_atom_beyond_those_A": 3.07, "Voronoi_volume_A3": 14.1}, "nearest_atom_to_that_site_now_A": 2.39, "B_to_that_A": 3.99, "over_the_lowest_form_eV": {"r²SCAN": 0.56}}, {"form": "G", "B": {"height_A": 1.97, "neighbours_A": {"Si": [2.27, 2.41, 2.6, 2.67, 2.7], "Ti": [2.46, 2.48, 2.69, 2.76, 2.8]}, "next_atom_beyond_those_A": 3.21, "Voronoi_volume_A3": 12.8, "from_the_nearest_Si_site_A": 0.04, "Bader_charge_e": -0.91}, "emptiest_Si_site_before_it_was_emptied": {"height_A": 1.99, "neighbours_A": {"Si": [2.47, 2.57, 2.7, 2.71, 2.72, 3.2, 3.2, 3.25], "Ti": [2.57, 2.58, 2.75, 2.76, 2.77]}, "next_atom_beyond_those_A": 3.91, "Voronoi_volume_A3": 14.1}, "nearest_atom_to_that_site_now_A": 1.56, "B_to_that_A": 3.96, "host_atoms_well_off_their_sites": 1, "over_the_lowest_form_eV": {"r²SCAN": 0.91}}, {"form": "H", "B": {"height_A": 1.85, "neighbours_A": {"Si": [2.21, 2.5, 2.54, 2.59, 2.83], "Ti": [2.44, 2.51, 2.57, 2.83, 2.86]}, "next_atom_beyond_those_A": 3.18, "Voronoi_volume_A3": 12.9, "from_the_nearest_Si_site_A": 0.16, "Bader_charge_e": -0.98}, "emptiest_Si_site_before_it_was_emptied": {"height_A": 1.99, "neighbours_A": {"Si": [2.47, 2.57, 2.7, 2.71, 2.72, 3.2, 3.2, 3.25], "Ti": [2.57, 2.58, 2.75, 2.76, 2.77]}, "next_atom_beyond_those_A": 3.91, "Voronoi_volume_A3": 14.1}, "nearest_atom_to_that_site_now_A": 2.47, "B_to_that_A": 3.84, "over_the_lowest_form_eV": {"r²SCAN": 0.96}}, {"form": "I", "B": {"height_A": 1.18, "neighbours_A": {"Si": [2.06, 2.06, 2.3], "Ti": [2.45, 2.47, 2.5, 2.66]}, "next_atom_beyond_those_A": 3.05, "Voronoi_volume_A3": 12.8, "from_the_nearest_Si_site_A": 1.19, "Bader_charge_e": -1.56}, "emptiest_Si_site_before_it_was_emptied": {"height_A": 1.99, "neighbours_A": {"Si": [2.47, 2.57, 2.7, 2.71, 2.72, 3.2, 3.2, 3.25], "Ti": [2.57, 2.58, 2.75, 2.76, 2.77]}, "next_atom_beyond_those_A": 3.91, "Voronoi_volume_A3": 14.1}, "nearest_atom_to_that_site_now_A": 1.49, "B_to_that_A": 3.29, "host_atoms_well_off_their_sites": 1, "over_the_lowest_form_eV": {"r²SCAN": 1.02}}], "main_hops": [{"hop": 1, "between_forms": ["one that isn't listed", "E"], "atoms_that_move_A": [["Si", 2.46]], "Si_at_the_top": {"height_A": 1.67, "neighbours_A": {"Si": [2.31, 2.42, 2.86], "Ti": [2.49, 2.56, 2.56, 2.77]}, "next_atom_beyond_those_A": 3.14, "Voronoi_volume_A3": 16.4, "Bader_charge_e": -0.7}, "top_over_the_lowest_form_eV": {"r²SCAN": 0.78}}, {"hop": 2, "between_forms": ["D", "B"], "atoms_that_move_A": [["Si", 2.52], ["B", 1.36]], "B_at_the_top": {"height_A": 1.07, "neighbours_A": {"Si": [2.1, 2.3], "Ti": [2.4, 2.49, 2.49]}, "next_atom_beyond_those_A": 2.77, "Voronoi_volume_A3": 14.1, "Bader_charge_e": -1.16}, "top_over_its_two_ends_eV": {"r²SCAN": [0.37, 0.71]}, "top_over_the_lowest_form_eV": {"r²SCAN": 0.85}}, {"hop": 3, "between_forms": ["E", "C"], "atoms_that_move_A": [["Si", 2.45]], "Si_at_the_top": {"height_A": 1.3, "neighbours_A": {"Si": [2.48, 2.65, 2.81, 2.89], "Ti": [2.48, 2.5, 3.02]}, "next_atom_beyond_those_A": 3.12, "Voronoi_volume_A3": 17.6, "Bader_charge_e": -0.48}, "top_over_its_two_ends_eV": {"r²SCAN": [0.39, 0.73]}, "top_over_the_lowest_form_eV": {"r²SCAN": 0.88}}, {"hop": 4, "between_forms": ["I", "G"], "atoms_that_move_A": [["B", 1.19]], "B_at_the_top": {"height_A": 1.18, "neighbours_A": {"Si": [2.06, 2.06, 2.3], "Ti": [2.45, 2.47, 2.5, 2.66]}, "next_atom_beyond_those_A": 3.05, "Voronoi_volume_A3": 12.8, "Bader_charge_e": -1.56}, "top": "Its higher end, as no barrier was found between the two.", "top_over_its_two_ends_eV": {"r²SCAN": [0.0, 0.12]}, "top_over_the_lowest_form_eV": {"r²SCAN": 1.02}}, {"hop": 5, "between_forms": ["F", "H"], "atoms_that_move_A": [["Si", 2.48]], "Si_at_the_top": {"height_A": 1.62, "neighbours_A": {"Si": [2.31, 2.46, 2.9], "Ti": [2.5, 2.54, 2.58, 2.71]}, "next_atom_beyond_those_A": 3.23, "Voronoi_volume_A3": 16.7, "Bader_charge_e": -0.73}, "top_over_its_two_ends_eV": {"r²SCAN": [0.65, 0.25]}, "top_over_the_lowest_form_eV": {"r²SCAN": 1.21}}], "lowest_route_along_[100]": {"hops_in_a_repeat": 14, "repeat_A": {"[100]": 4.78, "[01-1]": 0.0}, "highest_hop": 5, "migration_barrier_eV": {"r²SCAN": 1.21, "PBEsol": 1.23, "RPBE": 1.18}}, "lowest_route_along_[01-1]": {"hops_in_a_repeat": 16, "repeat_A": {"[100]": 0.0, "[01-1]": 5.92}, "highest_hop": 3, "migration_barrier_eV": {"r²SCAN": 0.88, "PBEsol": 0.88, "RPBE": 0.83}}}], "result": {"in the perfect crystal": {"migration_barrier_eV": {"r²SCAN": 0.97, "PBEsol": 0.96, "RPBE": 0.87}}, "along [100]": {"migration_barrier_eV": {"r²SCAN": 1.21, "PBEsol": 1.23, "RPBE": 1.18}}, "along [01-1]": {"migration_barrier_eV": {"r²SCAN": 0.88, "PBEsol": 0.88, "RPBE": 0.83}}, "segregation_energy_eV_negative_if_bound": {"r²SCAN": -0.35, "PBEsol": -0.57, "RPBE": -0.46}, "easiest_top_over_the_lowest_state_in_the_perfect_crystal_eV": {"r²SCAN": 0.53, "PBEsol": 0.31, "RPBE": 0.37}, "easiest_direction_less_the_perfect_crystal_eV": {"r²SCAN": -0.09, "PBEsol": -0.08, "RPBE": -0.04}, "agreement": "In r²SCAN and PBEsol the migration barrier is lower along the boundary. In RPBE the difference is within 0.05 eV of zero. They span 0.05 eV, or 56% of the largest.", "with_the_segregation_energy_counted": {"about": "That difference plus the segregation energy is the change in the activation energy of the flux that this defect carries, while it's dilute and in equilibrium with the perfect crystal. A strongly bound one soon fills its sites, and then gains less. Another defect may carry more.", "easiest_direction_less_the_perfect_crystal_eV": {"r²SCAN": -0.44, "PBEsol": -0.65, "RPBE": -0.5}, "agreement": "The methods agree on the sign. In r²SCAN, PBEsol and RPBE that flux has a lower activation energy along the boundary. They span 0.21 eV, or 32% of the largest."}, "log10_rates": {"about": "The common logarithm of (kT/h) exp(−E/kT), per second, with that migration barrier as E. The prefactor is assumed, and entropies and correlation are left out, so it may be off by a few powers of ten. It's for a defect that is already there.", "at_100_C": {"easiest direction": {"r²SCAN": 1.0, "PBEsol": 1.0, "RPBE": 1.7, "spread": 0.7}, "perfect crystal": {"r²SCAN": -0.2, "PBEsol": -0.1, "RPBE": 1.1, "spread": 1.3}}, "at_400_C": {"easiest direction": {"r²SCAN": 6.6, "PBEsol": 6.6, "RPBE": 6.9, "spread": 0.3}, "perfect crystal": {"r²SCAN": 5.9, "PBEsol": 6.0, "RPBE": 6.6, "spread": 0.7}}}}, "structures": {"of": "B in place of Si, with one Si vacancy, at the boundary, relaxed in r²SCAN", "cell_A": [[9.5577, 5.9227, 0.0], [-9.5577, 5.9227, 0.0], [0.0, 0.0, 23.9105]], "boundary_at_z_A": 11.96, "symbols": "Ti Ti Ti Ti Ti Ti Ti Ti Si Si Si Si Si Si Si Si Si Si Si Si Si Si Si Si Si Si Si Si Si Si Si Si Si Si Si Si Si Si Si Si Ti Ti Ti Ti Ti Ti Ti Ti Ti Ti Ti Ti Ti Ti Ti Ti Ti Ti Ti Ti Ti Ti Ti Ti Ti Ti Ti Ti Ti Ti Ti Ti Ti Ti Ti Ti Ti Ti Ti Ti Ti Ti Ti Ti Ti Ti Ti Ti Ti Ti Ti Ti Ti Ti Ti Ti Si Si Si Si Si Si Si Si Si Si Si Si Si Si Si Si Si Si Si Si Si Si Si Si Si Si Si Si Si Si Si Si Si Si Si Si Si Si Si Si Si Si Si Si Si Si Si Si Si Si Si Si Si Si Si Si Si Si Si Si Si Si Si Si Si Si Si Si Si Si Si Si Si Si Si Si Si Si Si Si Si Si Si Si Si Si Si Si Si Si Si Si Si Si B", "lowest_form_A": [[-4.14, 10.6, 0.0], [-0.64, 7.63, 0.0], [0.64, 4.67, 0.0], [4.14, 1.71, 0.0], [0.64, 10.6, 0.0], [4.14, 7.63, 0.0], [5.42, 10.6, 0.0], [8.92, 7.63, 0.0], [-1.78, 11.53, 1.15], [-3.0, 8.57, 1.15], [-0.6, 9.53, 1.99], [-4.18, 6.57, 1.99], [-0.6, 9.53, 21.92], [-4.18, 6.57, 21.92], [-3.0, 8.57, 22.76], [-1.78, 11.53, 22.76], [3.0, 5.61, 1.15], [1.78, 2.65, 1.15], [4.18, 3.61, 1.99], [0.6, 0.65, 1.99], [4.18, 3.61, 21.92], [0.6, 0.65, 21.92], [1.78, 2.65, 22.76], [3.0, 5.61, 22.76], [3.0, 11.53, 1.15], [1.78, 8.57, 1.15], [4.18, 9.53, 1.99], [0.6, 6.57, 1.99], [4.18, 9.53, 21.92], [0.6, 6.57, 21.92], [1.78, 8.57, 22.76], [3.0, 11.53, 22.76], [7.78, 11.53, 1.15], [6.56, 8.57, 1.15], [8.95, 9.53, 1.99], [5.38, 6.57, 1.99], [8.95, 9.53, 21.92], [5.38, 6.57, 21.92], [6.56, 8.57, 22.76], [7.78, 11.53, 22.76], [-1.78, 7.5, 3.03], [-3.0, 10.46, 3.03], [-0.59, 7.4, 5.98], [-4.18, 10.36, 6.0], [-2.98, 10.19, 8.95], [-1.79, 7.37, 8.99], [-0.7, 7.2, 11.91], [-4.14, 10.11, 11.98], [-3.0, 10.26, 14.94], [-1.8, 7.32, 14.96], [-4.19, 10.37, 17.92], [-0.61, 7.4, 17.93], [-1.78, 7.5, 20.88], [-3.0, 10.46, 20.88], [3.0, 1.58, 3.03], [1.78, 4.54, 3.03], [4.19, 1.48, 5.98], [0.59, 4.44, 5.99], [1.77, 4.35, 8.94], [2.99, 1.38, 8.94], [4.1, 1.23, 11.95], [0.62, 4.21, 11.96], [1.76, 4.36, 14.98], [2.98, 1.38, 14.98], [0.58, 4.45, 17.92], [4.17, 1.48, 17.93], [3.0, 1.58, 20.88], [1.78, 4.54, 20.88], [3.0, 7.49, 3.03], [1.78, 10.46, 3.03], [4.2, 7.39, 6.01], [0.6, 10.36, 5.98], [1.8, 10.27, 8.9], [2.99, 7.31, 8.93], [4.1, 7.18, 11.96], [0.56, 10.14, 11.93], [1.76, 10.26, 14.98], [2.98, 7.31, 14.96], [0.58, 10.36, 17.92], [4.18, 7.4, 17.92], [3.0, 7.5, 20.88], [1.78, 10.46, 20.88], [7.78, 7.5, 3.04], [6.56, 10.46, 3.03], [8.96, 7.4, 5.96], [5.38, 10.36, 5.98], [6.55, 10.28, 8.93], [7.78, 7.2, 9.02], [8.97, 7.23, 12.01], [5.4, 10.11, 11.95], [6.54, 10.26, 14.98], [7.75, 7.3, 14.93], [5.36, 10.36, 17.92], [8.95, 7.4, 17.93], [7.78, 7.5, 20.88], [6.56, 10.46, 20.88], [-4.19, 8.43, 3.98], [-0.58, 11.39, 3.98], [-1.79, 9.44, 5.03], [-2.99, 6.48, 5.03], [-1.77, 11.28, 6.99], [-2.98, 8.31, 6.94], [-4.19, 6.38, 7.98], [-0.58, 9.35, 7.98], [-4.12, 8.23, 10.05], [-1.8, 11.23, 10.92], [-3.03, 6.2, 10.8], [-3.03, 6.22, 13.1], [-1.84, 9.21, 12.97], [-4.2, 8.22, 13.94], [-0.63, 11.17, 13.96], [-0.61, 9.34, 15.92], [-4.2, 6.38, 15.92], [-3.0, 8.33, 16.96], [-1.81, 11.29, 16.96], [-3.0, 6.48, 18.88], [-1.8, 9.44, 18.88], [-0.59, 11.39, 19.93], [-4.2, 8.43, 19.92], [0.59, 2.51, 3.98], [4.2, 5.47, 3.99], [2.99, 3.52, 5.04], [1.79, 0.56, 5.02], [2.99, 5.35, 6.95], [1.77, 2.38, 6.94], [0.57, 0.46, 7.98], [4.19, 3.4, 8.0], [0.59, 2.31, 9.96], [4.23, 5.29, 10.01], [3.0, 3.27, 10.79], [1.66, 0.28, 10.75], [1.77, 0.3, 13.08], [2.98, 3.27, 13.1], [0.62, 2.32, 13.97], [4.17, 5.27, 13.94], [4.18, 3.42, 15.92], [0.57, 0.45, 15.92], [1.78, 2.4, 16.97], [2.98, 5.36, 16.97], [1.78, 0.56, 18.88], [2.98, 3.52, 18.88], [4.19, 5.47, 19.92], [0.58, 2.51, 19.92], [0.6, 8.42, 3.98], [4.19, 11.39, 3.99], [3.0, 9.43, 5.03], [1.79, 6.48, 5.03], [3.0, 11.29, 6.93], [1.79, 8.32, 6.94], [0.57, 6.39, 8.0], [4.22, 9.32, 8.0], [0.54, 8.3, 9.97], [4.16, 11.2, 9.96], [3.0, 9.18, 10.78], [1.74, 6.25, 10.79], [1.75, 6.24, 13.1], [2.96, 9.2, 13.09], [0.56, 8.25, 13.91], [4.15, 11.18, 13.95], [4.18, 9.33, 15.92], [0.56, 6.38, 15.92], [1.78, 8.32, 16.97], [2.98, 11.28, 16.97], [1.78, 6.48, 18.88], [2.98, 9.44, 18.88], [4.18, 11.39, 19.93], [0.58, 8.43, 19.92], [5.37, 8.42, 3.99], [8.97, 11.39, 3.98], [7.77, 9.44, 5.04], [6.58, 6.47, 5.05], [7.77, 11.29, 6.95], [6.59, 8.3, 6.96], [5.4, 6.36, 8.05], [8.94, 9.31, 8.0], [5.38, 8.22, 9.93], [8.92, 11.19, 9.96], [7.73, 9.14, 10.8], [6.55, 6.24, 12.92], [7.76, 9.21, 13.1], [5.37, 8.21, 13.94], [8.93, 11.21, 13.93], [8.95, 9.33, 15.92], [5.36, 6.37, 15.9], [6.56, 8.32, 16.96], [7.76, 11.29, 16.96], [6.56, 6.48, 18.88], [7.76, 9.44, 18.88], [8.96, 11.39, 19.93], [5.36, 8.43, 19.92], [-2.02, 9.14, 10.92]], "top_of_the_easiest_route_A": [[-4.14, 10.6, 0.0], [-0.64, 7.63, 0.0], [0.64, 4.67, 0.0], [4.14, 1.71, 0.0], [0.64, 10.6, 0.0], [4.14, 7.63, 0.0], [5.42, 10.6, 0.0], [8.92, 7.63, 0.0], [-1.78, 11.53, 1.15], [-3.0, 8.57, 1.15], [-0.6, 9.53, 1.99], [-4.18, 6.57, 1.99], [-0.6, 9.53, 21.92], [-4.18, 6.57, 21.92], [-3.0, 8.57, 22.76], [-1.78, 11.53, 22.76], [3.0, 5.61, 1.15], [1.78, 2.65, 1.15], [4.18, 3.61, 1.99], [0.6, 0.65, 1.99], [4.18, 3.61, 21.92], [0.6, 0.65, 21.92], [1.78, 2.65, 22.76], [3.0, 5.61, 22.76], [3.0, 11.53, 1.15], [1.78, 8.57, 1.15], [4.18, 9.53, 1.99], [0.6, 6.57, 1.99], [4.18, 9.53, 21.92], [0.6, 6.57, 21.92], [1.78, 8.57, 22.76], [3.0, 11.53, 22.76], [7.78, 11.53, 1.15], [6.56, 8.57, 1.15], [8.95, 9.53, 1.99], [5.38, 6.57, 1.99], [8.95, 9.53, 21.92], [5.38, 6.57, 21.92], [6.56, 8.57, 22.76], [7.78, 11.53, 22.76], [-1.78, 7.49, 3.03], [-3.0, 10.46, 3.03], [-0.59, 7.39, 5.98], [-4.18, 10.35, 5.98], [-2.95, 10.22, 9.0], [-1.78, 7.35, 8.98], [-0.66, 7.19, 11.92], [-4.06, 10.08, 11.84], [-2.96, 10.25, 14.96], [-1.81, 7.35, 14.94], [-4.2, 10.37, 17.9], [-0.61, 7.41, 17.93], [-1.78, 7.5, 20.88], [-3.0, 10.46, 20.88], [3.0, 1.57, 3.03], [1.78, 4.53, 3.03], [4.19, 1.47, 5.99], [0.6, 4.44, 5.99], [1.79, 4.33, 8.95], [3.0, 1.37, 8.93], [4.12, 1.22, 11.93], [0.64, 4.21, 11.97], [1.71, 4.37, 15.0], [2.99, 1.4, 14.99], [0.58, 4.45, 17.92], [4.17, 1.49, 17.91], [3.0, 1.58, 20.88], [1.78, 4.54, 20.88], [3.0, 7.49, 3.03], [1.78, 10.46, 3.03], [4.19, 7.39, 5.99], [0.6, 10.36, 5.98], [1.78, 10.26, 8.93], [3.01, 7.29, 8.93], [4.12, 7.12, 11.95], [0.65, 10.13, 11.96], [1.77, 10.27, 14.98], [3.0, 7.28, 14.99], [0.59, 10.37, 17.93], [4.18, 7.4, 17.94], [3.0, 7.5, 20.88], [1.78, 10.46, 20.88], [7.78, 7.5, 3.03], [6.56, 10.46, 3.03], [8.97, 7.39, 5.99], [5.38, 10.36, 5.98], [6.56, 10.25, 8.93], [7.79, 7.28, 8.93], [8.9, 7.15, 11.97], [5.4, 10.12, 11.96], [6.53, 10.25, 14.98], [7.79, 7.31, 14.96], [5.37, 10.37, 17.92], [8.96, 7.4, 17.93], [7.78, 7.5, 20.88], [6.56, 10.46, 20.88], [-4.19, 8.42, 3.98], [-0.59, 11.38, 3.98], [-1.78, 9.44, 5.03], [-2.98, 6.48, 5.03], [-1.79, 11.27, 6.95], [-2.98, 8.32, 6.96], [-4.18, 6.37, 7.99], [-0.57, 9.34, 7.96], [-4.16, 8.2, 9.97], [-0.68, 11.06, 10.02], [-3.0, 6.2, 10.8], [-3.04, 6.24, 13.11], [-1.78, 9.25, 12.93], [-4.24, 8.29, 13.89], [-0.61, 11.18, 13.94], [-0.6, 9.35, 15.93], [-4.2, 6.38, 15.91], [-3.0, 8.33, 16.96], [-1.8, 11.3, 16.96], [-3.0, 6.49, 18.87], [-1.8, 9.45, 18.88], [-0.59, 11.39, 19.93], [-4.2, 8.43, 19.92], [0.59, 2.5, 3.98], [4.19, 5.46, 3.98], [2.99, 3.51, 5.03], [1.79, 0.56, 5.03], [3.0, 5.35, 6.94], [1.79, 2.39, 6.95], [0.58, 0.44, 8.0], [4.21, 3.4, 7.99], [0.61, 2.3, 9.98], [4.19, 5.24, 9.92], [3.03, 3.32, 10.92], [1.75, 0.31, 10.79], [1.79, 0.32, 13.1], [3.46, 4.49, 13.26], [0.63, 2.32, 13.93], [4.14, 3.52, 15.81], [0.59, 0.46, 15.93], [1.78, 2.42, 16.97], [2.98, 5.38, 16.94], [1.79, 0.57, 18.88], [2.98, 3.53, 18.87], [4.19, 5.47, 19.92], [0.59, 2.52, 19.92], [0.59, 8.42, 3.98], [4.19, 11.39, 3.98], [3.0, 9.44, 5.03], [1.8, 6.48, 5.03], [3.0, 11.28, 6.94], [1.79, 8.31, 6.94], [0.59, 6.37, 7.99], [4.19, 9.32, 7.98], [0.54, 8.29, 9.98], [4.17, 11.18, 9.97], [2.99, 9.17, 10.8], [1.72, 6.26, 10.78], [1.75, 6.26, 13.11], [3.0, 9.17, 13.11], [0.56, 8.26, 13.94], [4.15, 11.19, 13.95], [4.17, 9.33, 15.93], [0.55, 6.4, 15.93], [1.78, 8.32, 16.96], [2.98, 11.28, 16.98], [1.78, 6.48, 18.88], [2.98, 9.45, 18.88], [4.19, 11.39, 19.92], [0.58, 8.43, 19.93], [5.37, 8.42, 3.98], [8.97, 11.39, 3.98], [7.78, 9.44, 5.03], [6.57, 6.47, 5.03], [7.78, 11.28, 6.95], [6.57, 8.31, 6.94], [5.39, 6.34, 7.98], [8.97, 9.33, 7.99], [5.38, 8.22, 9.97], [8.94, 11.18, 9.96], [7.78, 9.18, 10.8], [6.57, 6.25, 10.81], [6.47, 6.19, 13.13], [7.77, 9.19, 13.11], [5.35, 8.18, 13.96], [8.92, 11.21, 13.94], [8.94, 9.33, 15.93], [5.36, 6.38, 15.91], [6.55, 8.3, 16.96], [7.75, 11.3, 16.96], [6.56, 6.48, 18.88], [7.76, 9.45, 18.87], [8.96, 11.39, 19.93], [5.37, 8.43, 19.93], [-1.68, 9.26, 10.86]]}, "run_times": ["search for forms and paths on the learned potential PET-MAD (191 atoms): 8,188 s on 16 vCPUs (AMD EPYC).", "r²SCAN relaxations of forms, paths and saddles in the DFT code, 19 runs (191 atoms): 13 to 178 s each on one H100.", "force constants on the learned potential PET-MAD, from which DFT's optimiser starts, 15 runs (191 atoms): 47 to 406 s each on 8 vCPUs (AMD EPYC, Intel Xeon).", "search for forms and paths on the learned potential PET-MAD, 25 runs (95 to 191 atoms): 7 to 1,727 s each on 8 vCPUs (AMD EPYC, Intel Xeon).", "r²SCAN single point, with a search for lower electronic states, in the DFT code, 13 runs (191 atoms): 31 to 43 s each on one H100.", "PBEsol stresses of the perfect crystal, for its lattice, in the DFT code (6 atoms): 76 s on 16 vCPUs (AMD EPYC).", "PBEsol single point, with a search for lower electronic states, in the DFT code, 4 runs (191 atoms): 22 to 27 s each on one H100.", "RPBE stresses of the perfect crystal, for its lattice, in the DFT code (6 atoms): 59 s on 16 vCPUs (AMD EPYC).", "RPBE single point, with a search for lower electronic states, in the DFT code, 4 runs (191 atoms): 21 to 23 s each on one H100.", "r²SCAN single point, with a search for lower electronic states, in the DFT code (192 atoms): 27 s on one H200.", "PBEsol single point, with a search for lower electronic states, in the DFT code (192 atoms): 19 s on one H200.", "RPBE single point, with a search for lower electronic states, in the DFT code (192 atoms): 24 s on one H200.", "r²SCAN relaxations of forms, paths and saddles in the DFT code, 15 runs (95 atoms): 76 to 884 s each on 8 vCPUs (AMD EPYC, AMD EPYC 9755).", "r²SCAN single point, with a search for lower electronic states, in the DFT code, 5 runs (95 to 96 atoms): 278 to 427 s each on 8 vCPUs (AMD EPYC, AMD EPYC 9755).", "PBEsol single point, with a search for lower electronic states, in the DFT code, 3 runs (95 to 96 atoms): 115 to 189 s each on 8 vCPUs (AMD EPYC, AMD EPYC 9755).", "RPBE single point, with a search for lower electronic states, in the DFT code, 3 runs (95 to 96 atoms): 99 to 184 s each on 8 vCPUs (AMD EPYC, AMD EPYC 9755)."]}